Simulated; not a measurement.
{"formula": "Fr2LiPd3F12", "space_group": "R-3m", "property": "a calculation that gave no result", "of": {"calculation": "a fit to the energies of spin orders", "settings": {"transition": "Curie"}}, "method": {"name": "a fit to the energies of spin orders, for the crystal as relaxed in r²SCAN", "program": "The DFT code for the ground state"}, "notes": ["The remaining notes are on the crystal's structure and ground state.", "Nearly all the compounds of Fr from which the hull is built are copies of like elements' compounds, so a missing competing phase is likelier than usual.", "r²SCAN can choose the wrong magnetic order, or give one to a crystal that really has none."], "caution": "The crystal's structure or ground state is in some doubt; see the notes after the results.", "structure": {"cell": {"a": 7.652, "c": 17.572}, "sites": [["Fr", "6c", 0, 0, 0.3687], ["Li", "3a", 0, 0, 0], ["Pd", "9d", 0.5, 0, 0.5], ["F", "18h", 0.131, 0.869, 0.194], ["F", "18h", 0.1291, 0.8709, 0.9388]], "relaxed_in": "r²SCAN", "starting_structure": "a guess, made by putting other elements into another crystal's structure, with its cell estimated from like compounds, by learned potentials and a fit to DFT's volumes"}, "ground_state": {"method": "r²SCAN", "program": "dft", "energy_above_hull_meV_per_atom": 13, "magnetic_order": "ferrimagnetic", "kind_of_order_is_decided_in_this_method": false}, "notes_on_the_results": {"notes": ["The calculation in r²SCAN gave no ordering temperature. The couplings were to be fitted to the energies of collinear orders. 14 runs were made, in cells of up to 36 atoms, of which 5 are left out, for moments that changed their sizes or directions. The k-meshes have 32 to 64 points. The order's distortion, which is averaged out of the structure, is left out of these runs too. It lowers the calculated order, so the model can understate that order's stability and its ordering temperature. That leaves too few to fix the couplings, so there are no values. Spins that turn over or change size with their order don't follow a Heisenberg model.", "The remaining notes are on the crystal's structure and ground state.", "The magnetic order is undecided, since the lowest states are too close to rank with confidence.", "The gap depends on the order: in r²SCAN and on the same k-points, another state, with opposed spins and no net moment, has a gap that is 0.15 eV wider.", "In its magnetic order, a distortion strains the crystal by up to 1.4% and shifts atoms by up to 0.06 Å, which is averaged out in the structure that is given.", "Without a U, the gap in r²SCAN of a compound with moments on an open d shell can be several times too narrow."]}, "run_times": {"this_calculation": ["r²SCAN single point, 15 runs (spin-polarised): from 31 s (18 atoms, 4×4×4 k-mesh) to 8.8 min (36 atoms, 36 k-points) on 16 vCPUs (Intel Xeon), summing to 29 min."]}}